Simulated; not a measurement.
{"formula": "Sc2PtGe2", "space_group": "C2/m", "property": "orbital make-up of the electronic states", "method": {"name": "r²SCAN, with Löwdin's projections of the states", "program": "our DFT code", "known_error": "In our tests on 61 crystals, our DFT code and VASP agreed within 0.05 eV on a centre and 1 point on a share nine times in ten, but another choice of orbitals often changes a share by 10 to 60% of itself, and typically moves a centre by 0.1 eV, or by 0.3 for an early metal's d and 0.7 for a metal's p."}, "notes": ["Our DFT code projects the states on free atoms' orbitals, made orthogonal by Löwdin's method, and our own script averages over energy, so counts and shares are approximate.", "A shell's centre is the mean energy of the middle 80% of its filled states, over all its element's atoms, and its marks are the means around their 10% and 90% points. Its count includes its share of the bonds, so a formally empty shell has one too.", "Energies are from the Fermi level, and states are counted down to −12 eV, or −17 for Sc 3d, Ge 4s and Ge 4p. A shell may have gaps between its marks, so its centre is a mean and needn't be a level. Weight in a distant band can pull a mark far out, and the centre too.", "Densities of states are of both spins, and are converged to about 5%, except beside narrow peaks and in dips. Those at the Fermi level are averaged over about 0.1 eV, so beside a steep edge they take in its tail.", "The rest of the states lies in shells that aren't named, such as most elements' outer s, or in no orbital, as between the atoms. Most metals' empty p shells aren't projected on, so their neighbours' counts and shares take in part of that weight.", "The d shell of Sc is wide enough to take in part of the neighbours' states, so its weight in the filled states and at the Fermi level can be too high.", "These states are calculated without spin–orbit coupling, which would split Pt 5d."], "caution": "The crystal's structure or ground state is in some doubt; see the notes after the results.", "structure": {"cell": {"a": 9.974, "b": 4.168, "c": 9.803, "beta": 116.34}, "sites": [["Sc", "4i", 0.0056, 0, 0.3249], ["Sc", "4i", 0.1828, 0, 0.1108], ["Pt", "4i", 0.278, 0, 0.6674], ["Ge", "4i", 0.3597, 0, 0.4435], ["Ge", "4i", 0.4653, 0, 0.1112]], "relaxed_in": "r²SCAN", "starting_structure": "a guess, made by putting other elements into a structure that a learned potential had relaxed, and scaling its cell"}, "values": {"filled_shells": {"Sc 3d": {"electrons_per_atom": 1.8, "centre_eV": -2.25, "lower_mark_eV": -6.6, "upper_mark_eV": -0.3}, "Pt 5d": {"electrons_per_atom": 9.0, "centre_eV": -4.31, "lower_mark_eV": -5.9, "upper_mark_eV": -2.4}, "Ge 4s": {"electrons_per_atom": 1.4, "centre_eV": -9.39, "lower_mark_eV": -11.4, "upper_mark_eV": -4.2}, "Ge 4p": {"electrons_per_atom": 3.2, "centre_eV": -3.58, "lower_mark_eV": -6.9, "upper_mark_eV": -1.2}}, "states_at_the_fermi_level_per_eV_per_atom": 0.64, "mean_states_per_eV_per_atom_in_ranges_from_the_fermi_level": {"−1.5 to 0 eV": 0.41, "−0.3 to 0 eV": 0.45, "0 to 0.3 eV": 0.75, "0 to 1.5 eV": 0.57}, "shares_at_the_fermi_level_percent": {"Sc 3d": 68, "Ge 4p": 15, "Pt 5d": 7, "Ge 4s": 1, "the rest": 8}, "states_at_the_fermi_level_per_eV_per_atom_of_its_element": {"Sc 3d": 1.09, "Pt 5d": 0.24, "Ge 4s": 0.021, "Ge 4p": 0.24}}, "ground_state": {"method": "r²SCAN", "program": "our DFT code", "energy_above_hull_meV_per_atom": 31, "magnetic_order": "ferromagnetic", "kind_of_order_is_decided_in_this_method": false}, "notes_on_the_results": {"notes": ["Within 1.5 eV of the Fermi level the density of states, per eV and atom and averaged over about 0.1 eV, is highest (0.76) at +0.15 eV. It stays above half of that from −0.23 to +0.53 eV. Within 1.5 eV of the Fermi level it is lowest (0.31) at −0.95 eV.", "The remaining notes are on the crystal's structure and ground state.", "The magnetic order is undecided, since the lowest states are too close to rank with confidence. DFT often gives a metal weak moments that the real one lacks, so this one's may not be real."]}, "run_times": {"this_property": ["Our DFT code, r²SCAN single point with density of states (10 atoms, 10×10×10 k-mesh, 18×18×18 k-mesh for the density of states, spin-polarised): 3.8 min on 16 vCPUs (AMD EPYC)."]}}